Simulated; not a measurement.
{"material": "P6₃mc CdSe(10-10) on Cmcm Al₂TiO₅(011)", "family": "junctions of semiconductors and insulators", "design": {"substrate": "Al2TiO5", "film": "CdSe", "fit": 1}, "method": "One abrupt interface between two stoichiometric slabs in vacuum, at 0 K, with the film strained to the substrate. Indices are on the axes of each space group's standard setting. Each crystal was relaxed beforehand in r²SCAN+rVV10 in VASP. The learned potential PET-MAD ranked its faces and endings, and with D3 chose the arrangement, and but for magnetic metals and some other magnets set the film's thinning and inner displacements and each slab's far face, which DFT holds as they are. r²SCAN+rVV10 in our DFT code (PAW, 480 eV, dipole correction) relaxed up to 6 Å on each side of the interface, and the same atoms of each slab alone, for up to three pairs of endings. The values are those of the pair with the highest work of separation less the cost of its two cuts, which is the potential's less what the bare slabs gain in DFT. Band edges are those of the unstrained bulk crystals in HSE06, plus any spin–orbit shift from r²SCAN in VASP, lined up by the atoms' potentials in each slab's middle, and followed to the interface along any field there.", "check_against_measurements": {"summary": "The valence offsets were compared with published measurements on 103 pairs, whatever face was measured, and the conduction offsets on 40, many of them derived from measured gaps. They were 0.91 and 0.93 eV off (root mean square). Half of the valence offsets were within 0.38 eV, but 19 missed by over 1 eV, and the worst by 3.9 eV. Sorted afterwards, those with a face that is said to be made neutral by a partly filled plane, or with a warning of a field, did no better than predicting no change, and those with a gap of over 6 eV were about 1.2 eV off. The work and the dipole are unchecked. About a fifth of the library was added after this comparison: most of its magnets, ordered alloys and semimetals, every crystal of over 24 atoms, and those with Pr, Nd or a noble gas.", "properties": {"valence offset": {"bar": "missed, with a mean error in a change of 0.92 eV, against a bar of 0.35 and 1.76 for predicting no change", "least_change_taken_as_resolved": "0.95 eV"}, "conduction offset": {"bar": "missed, with a mean error in a change of 0.70 eV, against a bar of 0.35 and 1.42 for predicting no change", "least_change_taken_as_resolved": "0.95 eV"}}}, "known_limit": "Our DFT code often warns that a k-mesh, which is shifted off Γ, lacks the crystal's symmetry. For 107 bulk crystals with that warning, the HSE06 gaps were within 0.1 eV of VASP's. Its effect on the slabs is untested.", "warnings": ["Nothing tests how far the two crystals would react in time, or whether this interface could be grown. Other faces, endings or oxygen contents can give very different values."], "caution": "Some of these results are doubtful; see the notes after them.", "substrate": {"formula": "Al2TiO5", "space_group": "Cmcm", "lattice_lengths_A": [3.59, 9.327, 9.641], "face": "(011)", "cells_in_the_ending": 1, "outer_planes_before_relaxing": "O, AlTiO at 0.6 Å, O₂ at 1.0 Å, Al at 1.4 Å (the cut goes through a plane of O₂, and leaves it partly filled, with O)", "on_the_relaxed_bare_face": "each element's outermost atom lies at a depth of 0.0 Å for O, 0.5 Å for Ti and 0.7 Å for Al", "hse06_gap_eV": 4.72, "r2scan_rvv10_gap_without_spin_orbit_coupling_eV": 3.43, "spin_orbit_coupling_included": false, "bare_ionisation_energy_eV": 7.76, "bare_electron_affinity_eV": 3.03}, "film": {"formula": "CdSe", "space_group": "P6_3mc", "lattice_lengths_A": [4.328, 4.328, 7.049], "face": "(10-10)", "cells_in_the_ending": 1, "outer_planes_before_relaxing": "CdSe, CdSe at 1.2 Å", "on_the_relaxed_bare_face": "each element's outermost atom lies at a depth of 0.0 Å for Se and 0.7 Å for Cd", "note": "The lattice lengths are the unstrained crystal's, and the bare levels the strained film's.", "hse06_gap_eV": 1.46, "r2scan_rvv10_gap_without_spin_orbit_coupling_eV": 1.08, "spin_orbit_coupling_included": true, "bare_ionisation_energy_eV": 6.21, "bare_electron_affinity_eV": 4.75}, "fit": "3 cells of CdSe(10-10) on 2 of Al₂TiO₅(011), with [0001] along [100], in 96.3 Å² and 264 atoms; the film is strained by +3.3% and +1.9% in the plane and −2.7% along its normal", "values": {"valence_offset_eV": 1.96, "conduction_offset_eV": -1.3, "work_of_separation_J_per_m2": 0.3, "shortest_distance_across_A": 2.47, "interface_dipole_eV": 0.42, "alignment": "straddling (type I), with the lower conduction edge in CdSe and the higher valence edge in CdSe"}, "standard_errors": {}, "definitions": {"valence_offset_eV": "The film's valence edge less the substrate's.", "conduction_offset_eV": "The film's conduction edge less the substrate's.", "work_of_separation_J_per_m2": "The energy to part the interface into two relaxed slabs, with the film still strained.", "shortest_distance_across_A": "The shortest distance between an atom of the substrate and one of the film.", "interface_dipole_eV": "How far joining raises the film's levels against the substrate's, from where a common vacuum level puts them."}, "search": ["the learned potential PET-MAD, with D3's dispersion, relaxed 32 placings, and has a work of separation of 0.31 J/m² for this one", "Al₂TiO₅ ends, before relaxing and in one cell of its face, in O, AlTiO at 0.6 Å, O₂ at 1.0 Å, Al at 1.4 Å (the cut goes through a plane of O₂, and leaves it partly filled, with O)", "CdSe ends, before relaxing and in one cell of its face, in CdSe, CdSe at 1.2 Å"], "other_endings": [], "bonding": "shortest distance across 2.47 Å (Cd–O, the film's atom first); contacts within 1.17 times their covalent radii and 0.7 Å of both atoms' shortest: Se–Ti 1.0 per nm² at 2.78 Å", "structure": {"cell_A": [[7.18, 0.0, 0.0], [0.0, 13.414, 0.0], [0.0, 0.0, 56.0]], "symbols": "O Ti O Al O O Al O O Al O O Al O Ti O O Ti O Al O O Al O O Al O O Al O Ti O O Ti O Al O O Al O O Al O O Al O Ti O O Ti O Al O O Al O O Al O O Al O Ti O O Ti O Al O O Al O O Al O O Al O Ti O O Ti O Al O O Al O O Al O O Al O Ti O O Ti O Al O O Al O O Al O O Al O Ti O O Ti O Al O O Al O O Al O O Al O Ti O O Ti O Al O O Al O O Al O O Al O Ti O O Ti O Al O O Al O O Al O O Al O Ti O O Ti O Al O O Al O O Al O O Al O Ti O O Ti O Al O O Al O O Al O O Al O Ti O Cd Se Cd Se Cd Se Cd Se Cd Se Cd Se Cd Se Cd Se Cd Se Cd Se Cd Se Cd Se Cd Se Cd Se Cd Se Cd Se Cd Se Cd Se Cd Se Cd Se Cd Se Cd Se Cd Se Cd Se Cd Se Cd Se Cd Se Cd Se Cd Se Cd Se Cd Se Cd Se Cd Se Cd Se Cd Se Cd Se", "substrate_atoms": 192, "positions_from_the_learned_potential_A": [[1.79, 4.04, 7.35], [7.18, 4.65, 7.85], [7.18, 6.42, 7.7], [1.8, 2.24, 8.08], [0.0, 2.46, 8.1], [1.79, 0.44, 8.27], [3.59, 7.83, 8.77], [3.59, 9.71, 8.82], [1.79, 8.04, 9.05], [1.79, 9.98, 9.37], [7.18, 4.51, 9.64], [1.79, 2.38, 9.94], [7.18, 2.61, 10.17], [1.79, 11.67, 10.04], [1.79, 0.11, 9.98], [0.0, 7.18, 10.63], [7.18, 0.66, 10.61], [1.8, 7.69, 11.17], [1.79, 9.51, 11.16], [3.59, 5.22, 11.3], [1.8, 5.6, 11.52], [3.59, 3.41, 11.79], [1.79, 11.2, 11.93], [1.79, 13.1, 12.27], [7.18, 11.37, 12.34], [7.18, 13.34, 12.67], [1.8, 7.67, 12.96], [3.59, 5.48, 13.23], [1.8, 5.85, 13.48], [3.59, 1.54, 13.56], [0.0, 3.38, 13.61], [1.8, 10.4, 13.94], [1.8, 3.9, 14.14], [0.0, 10.93, 14.48], [0.0, 12.76, 14.53], [1.8, 8.45, 14.61], [0.0, 8.82, 14.85], [1.8, 6.63, 15.12], [3.59, 0.97, 15.36], [3.59, 2.93, 15.69], [1.8, 1.2, 15.74], [1.8, 3.16, 16.08], [0.0, 10.92, 16.31], [1.8, 8.72, 16.58], [0.0, 9.09, 16.83], [1.8, 4.79, 16.91], [1.8, 6.62, 16.96], [0.0, 0.23, 17.29], [0.0, 7.14, 17.5], [1.8, 0.75, 17.83], [1.8, 2.59, 17.88], [3.59, 11.69, 17.96], [1.8, 12.07, 18.2], [3.59, 9.87, 18.48], [1.8, 4.21, 18.71], [1.8, 6.17, 19.05], [0.0, 4.44, 19.09], [0.0, 6.41, 19.43], [1.8, 0.74, 19.66], [3.59, 11.96, 19.93], [1.8, 12.34, 20.18], [3.59, 8.03, 20.26], [0.0, 9.86, 20.31], [1.8, 3.48, 20.64], [1.8, 10.38, 20.85], [0.0, 4.0, 21.18], [0.0, 5.83, 21.23], [1.8, 1.52, 21.31], [0.0, 1.9, 21.56], [1.8, 13.11, 21.82], [3.59, 7.45, 22.1], [3.59, 9.41, 22.45], [1.8, 7.68, 22.52], [1.79, 9.59, 22.84], [7.16, 3.97, 22.99], [1.8, 1.78, 23.28], [7.18, 2.15, 23.46], [1.79, 11.27, 23.61], [1.81, 13.1, 23.62], [7.16, 6.72, 24.14], [7.18, 0.17, 24.16], [1.79, 7.26, 24.76], [1.78, 9.12, 24.72], [3.6, 4.74, 24.62], [1.8, 5.01, 24.81], [3.62, 2.9, 25.18], [1.8, 10.8, 25.4], [1.8, 12.71, 25.74], [7.18, 11.05, 25.97], [0.0, 12.93, 25.99], [1.72, 6.96, 26.46], [3.6, 4.96, 26.7], [1.79, 5.15, 26.66], [3.6, 0.98, 27.06], [0.01, 2.69, 26.86], [1.74, 3.33, 27.27], [5.38, 4.04, 7.35], [3.59, 4.65, 7.85], [3.59, 6.42, 7.7], [5.39, 2.24, 8.08], [3.59, 2.46, 8.1], [5.38, 0.44, 8.27], [7.18, 7.83, 8.77], [7.18, 9.71, 8.82], [5.38, 8.04, 9.05], [5.38, 9.98, 9.37], [3.59, 4.51, 9.64], [5.38, 2.38, 9.94], [3.59, 2.61, 10.17], [5.38, 11.67, 10.04], [5.38, 0.11, 9.98], [3.59, 7.18, 10.63], [3.59, 0.66, 10.61], [5.39, 7.69, 11.17], [5.38, 9.51, 11.16], [0.0, 5.22, 11.3], [5.39, 5.6, 11.52], [7.18, 3.41, 11.79], [5.38, 11.2, 11.93], [5.38, 13.1, 12.27], [3.59, 11.37, 12.34], [3.59, 13.34, 12.67], [5.39, 7.67, 12.96], [7.18, 5.48, 13.23], [5.39, 5.85, 13.48], [7.18, 1.54, 13.56], [3.59, 3.38, 13.61], [5.39, 10.4, 13.94], [5.39, 3.9, 14.14], [3.59, 10.93, 14.48], [3.59, 12.76, 14.53], [5.39, 8.45, 14.61], [3.59, 8.82, 14.85], [5.39, 6.63, 15.12], [7.18, 0.97, 15.36], [7.18, 2.93, 15.69], [5.39, 1.2, 15.74], [5.39, 3.16, 16.08], [3.59, 10.92, 16.31], [5.39, 8.72, 16.58], [3.59, 9.09, 16.83], [5.39, 4.79, 16.91], [5.39, 6.62, 16.96], [3.59, 0.23, 17.29], [3.59, 7.14, 17.5], [5.39, 0.75, 17.83], [5.39, 2.59, 17.88], [7.18, 11.69, 17.96], [5.39, 12.07, 18.2], [7.18, 9.87, 18.48], [5.39, 4.21, 18.71], [5.39, 6.17, 19.05], [3.59, 4.44, 19.09], [3.59, 6.41, 19.43], [5.39, 0.74, 19.66], [7.18, 11.96, 19.93], [5.39, 12.34, 20.18], [7.18, 8.03, 20.26], [3.59, 9.86, 20.31], [5.39, 3.48, 20.64], [5.39, 10.38, 20.85], [3.59, 4.0, 21.18], [3.59, 5.83, 21.23], [5.39, 1.52, 21.31], [3.59, 1.9, 21.56], [5.38, 13.1, 21.82], [0.0, 7.44, 22.11], [7.18, 9.41, 22.44], [5.38, 7.68, 22.54], [5.39, 9.59, 22.83], [3.61, 3.96, 23.0], [5.38, 1.76, 23.26], [3.59, 2.16, 23.52], [5.4, 11.26, 23.62], [5.38, 13.09, 23.61], [3.61, 6.74, 24.2], [3.59, 0.18, 24.17], [5.39, 7.26, 24.8], [5.4, 9.09, 24.76], [7.18, 4.77, 24.6], [5.38, 5.05, 24.86], [7.13, 2.86, 25.1], [5.38, 10.81, 25.4], [5.38, 12.71, 25.76], [3.59, 11.03, 25.91], [3.58, 12.9, 26.08], [5.47, 6.98, 26.62], [7.18, 4.94, 26.61], [5.4, 5.14, 26.7], [0.0, 0.92, 27.07], [3.57, 2.73, 27.02], [5.45, 3.35, 27.44], [1.91, 7.62, 47.9], [6.67, 7.63, 48.65], [5.99, 5.39, 47.41], [3.23, 5.39, 47.39], [2.36, 9.86, 44.86], [6.86, 9.86, 44.87], [5.98, 7.63, 43.72], [3.3, 7.62, 43.75], [2.39, 7.62, 41.26], [6.89, 7.63, 41.22], [5.98, 5.39, 40.07], [3.3, 5.39, 40.11], [2.39, 9.86, 37.61], [6.89, 9.86, 37.58], [5.98, 7.63, 36.42], [3.3, 7.62, 36.46], [2.39, 7.62, 33.97], [6.89, 7.63, 33.93], [6.01, 5.43, 32.73], [3.34, 5.4, 32.94], [2.42, 9.84, 30.3], [6.84, 9.81, 30.14], [5.66, 7.69, 28.89], [3.09, 7.65, 29.09], [1.91, 12.1, 47.9], [6.67, 12.1, 48.65], [5.99, 9.86, 47.41], [3.23, 9.86, 47.39], [2.36, 0.92, 44.86], [6.86, 0.92, 44.87], [5.98, 12.1, 43.72], [3.3, 12.1, 43.75], [2.39, 12.1, 41.26], [6.89, 12.1, 41.22], [5.98, 9.86, 40.07], [3.3, 9.86, 40.11], [2.39, 0.92, 37.61], [6.89, 0.92, 37.58], [5.98, 12.1, 36.42], [3.3, 12.1, 36.46], [2.39, 12.1, 33.97], [6.89, 12.1, 33.93], [5.99, 9.83, 32.7], [3.29, 9.87, 32.83], [2.44, 0.73, 30.39], [6.92, 0.88, 30.37], [5.64, 12.1, 29.71], [3.17, 12.05, 29.05], [1.91, 3.15, 47.9], [6.67, 3.15, 48.65], [5.99, 0.92, 47.41], [3.23, 0.92, 47.39], [2.36, 5.39, 44.86], [6.86, 5.39, 44.87], [5.98, 3.16, 43.72], [3.3, 3.15, 43.75], [2.39, 3.15, 41.26], [6.89, 3.16, 41.22], [5.98, 0.92, 40.07], [3.3, 0.92, 40.11], [2.39, 5.39, 37.61], [6.89, 5.39, 37.58], [5.98, 3.16, 36.42], [3.3, 3.15, 36.46], [2.39, 3.15, 33.97], [6.89, 3.16, 33.93], [5.97, 0.91, 32.85], [3.31, 0.89, 32.91], [2.43, 5.58, 30.47], [6.89, 5.56, 30.2], [5.8, 3.2, 29.88], [3.26, 3.15, 29.78]], "relaxed_positions_A": [[1.79, 4.04, 7.35], [7.18, 4.65, 7.85], [7.18, 6.42, 7.7], [1.8, 2.24, 8.08], [0.0, 2.46, 8.1], [1.79, 0.44, 8.27], [3.59, 7.83, 8.77], [3.59, 9.71, 8.82], [1.79, 8.04, 9.05], [1.79, 9.98, 9.37], [7.18, 4.51, 9.64], [1.79, 2.38, 9.94], [7.18, 2.61, 10.17], [1.79, 11.67, 10.04], [1.79, 0.11, 9.98], [0.0, 7.18, 10.63], [7.18, 0.66, 10.61], [1.8, 7.69, 11.17], [1.79, 9.51, 11.16], [3.59, 5.22, 11.3], [1.8, 5.6, 11.52], [3.59, 3.41, 11.79], [1.79, 11.2, 11.93], [1.79, 13.1, 12.27], [7.18, 11.37, 12.34], [7.18, 13.34, 12.67], [1.8, 7.67, 12.96], [3.59, 5.48, 13.23], [1.8, 5.85, 13.48], [3.59, 1.54, 13.56], [0.0, 3.38, 13.61], [1.8, 10.4, 13.94], [1.8, 3.9, 14.14], [0.0, 10.93, 14.48], [0.0, 12.76, 14.53], [1.8, 8.45, 14.61], [0.0, 8.82, 14.85], [1.8, 6.63, 15.12], [3.59, 0.97, 15.36], [3.59, 2.93, 15.69], [1.8, 1.2, 15.74], [1.8, 3.16, 16.08], [0.0, 10.92, 16.31], [1.8, 8.72, 16.58], [0.0, 9.09, 16.83], [1.8, 4.79, 16.91], [1.8, 6.62, 16.96], [0.0, 0.23, 17.29], [0.0, 7.14, 17.5], [1.8, 0.75, 17.83], [1.8, 2.59, 17.88], [3.59, 11.69, 17.96], [1.8, 12.07, 18.2], [3.59, 9.87, 18.48], [1.8, 4.21, 18.71], [1.8, 6.17, 19.05], [0.0, 4.44, 19.09], [0.0, 6.41, 19.43], [1.8, 0.74, 19.66], [3.59, 11.96, 19.93], [1.8, 12.34, 20.18], [3.59, 8.03, 20.26], [0.0, 9.86, 20.31], [1.8, 3.48, 20.64], [1.8, 10.38, 20.85], [0.0, 4.0, 21.18], [0.0, 5.83, 21.23], [1.8, 1.52, 21.31], [0.0, 1.9, 21.56], [1.8, 13.11, 21.82], [3.59, 7.45, 22.11], [3.59, 9.42, 22.45], [1.8, 7.68, 22.51], [1.79, 9.59, 22.85], [7.17, 3.98, 22.99], [1.8, 1.78, 23.28], [7.18, 2.15, 23.47], [1.79, 11.28, 23.61], [1.81, 13.11, 23.63], [7.16, 6.73, 24.14], [7.18, 0.18, 24.17], [1.79, 7.26, 24.77], [1.78, 9.12, 24.72], [3.6, 4.73, 24.64], [1.8, 5.01, 24.82], [3.63, 2.9, 25.18], [1.8, 10.8, 25.41], [1.8, 12.72, 25.74], [7.18, 11.05, 25.97], [0.01, 12.93, 26.0], [1.72, 6.96, 26.47], [3.59, 4.96, 26.69], [1.79, 5.16, 26.68], [3.61, 0.99, 27.06], [0.01, 2.69, 26.87], [1.73, 3.34, 27.26], [5.38, 4.04, 7.35], [3.59, 4.65, 7.85], [3.59, 6.42, 7.7], [5.39, 2.24, 8.08], [3.59, 2.46, 8.1], [5.38, 0.44, 8.27], [7.18, 7.83, 8.77], [7.18, 9.71, 8.82], [5.38, 8.04, 9.05], [5.38, 9.98, 9.37], [3.59, 4.51, 9.64], [5.38, 2.38, 9.94], [3.59, 2.61, 10.17], [5.38, 11.67, 10.04], [5.38, 0.11, 9.98], [3.59, 7.18, 10.63], [3.59, 0.66, 10.61], [5.39, 7.69, 11.17], [5.38, 9.51, 11.16], [0.0, 5.22, 11.3], [5.39, 5.6, 11.52], [7.18, 3.41, 11.79], [5.38, 11.2, 11.93], [5.38, 13.1, 12.27], [3.59, 11.37, 12.34], [3.59, 13.34, 12.67], [5.39, 7.67, 12.96], [7.18, 5.48, 13.23], [5.39, 5.85, 13.48], [7.18, 1.54, 13.56], [3.59, 3.38, 13.61], [5.39, 10.4, 13.94], [5.39, 3.9, 14.14], [3.59, 10.93, 14.48], [3.59, 12.76, 14.53], [5.39, 8.45, 14.61], [3.59, 8.82, 14.85], [5.39, 6.63, 15.12], [7.18, 0.97, 15.36], [7.18, 2.93, 15.69], [5.39, 1.2, 15.74], [5.39, 3.16, 16.08], [3.59, 10.92, 16.31], [5.39, 8.72, 16.58], [3.59, 9.09, 16.83], [5.39, 4.79, 16.91], [5.39, 6.62, 16.96], [3.59, 0.23, 17.29], [3.59, 7.14, 17.5], [5.39, 0.75, 17.83], [5.39, 2.59, 17.88], [7.18, 11.69, 17.96], [5.39, 12.07, 18.2], [7.18, 9.87, 18.48], [5.39, 4.21, 18.71], [5.39, 6.17, 19.05], [3.59, 4.44, 19.09], [3.59, 6.41, 19.43], [5.39, 0.74, 19.66], [7.18, 11.96, 19.93], [5.39, 12.34, 20.18], [7.18, 8.03, 20.26], [3.59, 9.86, 20.31], [5.39, 3.48, 20.64], [5.39, 10.38, 20.85], [3.59, 4.0, 21.18], [3.59, 5.83, 21.23], [5.39, 1.52, 21.31], [3.59, 1.9, 21.56], [5.38, 13.1, 21.82], [-0.0, 7.44, 22.12], [7.18, 9.41, 22.44], [5.38, 7.69, 22.53], [5.39, 9.59, 22.85], [3.61, 3.97, 23.0], [5.38, 1.77, 23.26], [3.6, 2.17, 23.53], [5.39, 11.26, 23.62], [5.37, 13.1, 23.63], [3.61, 6.74, 24.19], [3.59, 0.2, 24.18], [5.39, 7.26, 24.82], [5.4, 9.1, 24.76], [7.18, 4.77, 24.62], [5.38, 5.06, 24.87], [7.13, 2.86, 25.1], [5.38, 10.8, 25.41], [5.38, 12.71, 25.76], [3.59, 11.03, 25.91], [3.59, 12.9, 26.1], [5.46, 6.99, 26.62], [7.18, 4.94, 26.6], [5.4, 5.15, 26.72], [0.0, 0.93, 27.07], [3.57, 2.74, 27.04], [5.45, 3.36, 27.46], [1.91, 7.63, 47.92], [6.67, 7.63, 48.66], [5.99, 5.39, 47.42], [3.23, 5.39, 47.41], [2.36, 9.86, 44.87], [6.86, 9.87, 44.88], [5.98, 7.63, 43.73], [3.3, 7.63, 43.77], [2.39, 7.63, 41.28], [6.89, 7.63, 41.24], [5.98, 5.4, 40.08], [3.3, 5.39, 40.12], [2.39, 9.86, 37.63], [6.89, 9.87, 37.59], [5.98, 7.63, 36.44], [3.3, 7.63, 36.47], [2.39, 7.63, 33.98], [6.89, 7.63, 33.94], [6.01, 5.43, 32.75], [3.34, 5.41, 32.95], [2.41, 9.82, 30.34], [6.85, 9.82, 30.15], [5.66, 7.69, 28.97], [3.09, 7.66, 29.09], [1.91, 12.1, 47.92], [6.67, 12.1, 48.66], [5.99, 9.86, 47.42], [3.23, 9.86, 47.41], [2.36, 0.92, 44.87], [6.86, 0.92, 44.88], [5.98, 12.1, 43.73], [3.3, 12.1, 43.77], [2.39, 12.1, 41.28], [6.89, 12.1, 41.24], [5.98, 9.87, 40.08], [3.3, 9.86, 40.12], [2.39, 0.92, 37.63], [6.89, 0.92, 37.59], [5.98, 12.1, 36.44], [3.3, 12.1, 36.47], [2.39, 12.1, 33.98], [6.89, 12.1, 33.94], [5.99, 9.84, 32.73], [3.3, 9.87, 32.85], [2.43, 0.72, 30.41], [6.91, 0.88, 30.39], [5.63, 12.11, 29.71], [3.16, 12.03, 29.07], [1.91, 3.16, 47.92], [6.67, 3.16, 48.66], [5.99, 0.92, 47.42], [3.23, 0.92, 47.41], [2.36, 5.39, 44.87], [6.86, 5.4, 44.88], [5.98, 3.16, 43.73], [3.3, 3.16, 43.77], [2.39, 3.16, 41.28], [6.89, 3.16, 41.24], [5.98, 0.92, 40.08], [3.3, 0.92, 40.12], [2.39, 5.39, 37.63], [6.89, 5.4, 37.59], [5.98, 3.16, 36.44], [3.3, 3.16, 36.47], [2.39, 3.16, 33.98], [6.89, 3.16, 33.94], [5.96, 0.92, 32.88], [3.31, 0.9, 32.92], [2.43, 5.59, 30.49], [6.89, 5.56, 30.2], [5.78, 3.2, 29.92], [3.24, 3.14, 29.77]], "largest_force_eV_per_A": 0.074}, "notes_on_the_results": {"warnings": ["Al₂TiO₅'s bare levels, and so the dipole, are those of its partly filled plane, and may be far from a real surface's. So may the line-up, where the crystals hardly bond."]}, "run_times": ["structure search with the learned potential PET-MAD and D3 (264 atoms): 758 s on 16 vCPUs (AMD EPYC).", "r²SCAN+rVV10 potentials and edges of a bulk crystal in our DFT code, 2 runs (4 to 16 atoms): 6 to 7 s each on 16 vCPUs (AMD EPYC).", "HSE06 band edges of a bulk crystal in our DFT code, 2 runs (4 to 16 atoms): 11 to 26 s each on 16 vCPUs (AMD EPYC, Intel Xeon).", "r²SCAN+rVV10 relaxation of a slab in our DFT code, 3 runs (72 to 264 atoms): 46 to 978 s each on 16 vCPUs (AMD EPYC).", "r²SCAN+rVV10 single point of a slab in our DFT code, 3 runs (72 to 264 atoms): 126 to 846 s each on 16 vCPUs (Intel Xeon)."]}